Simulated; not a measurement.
{"title": "Ge dissolved in V₂AlC", "series": ["Ge in conducting carbides, between the sites", "Ge in conducting carbides, on a metal's site", "Ge in conducting carbides, on a non-metal's site", "Guests in V₂AlC, between the sites", "Guests in V₂AlC, on the Al site", "Guests in V₂AlC, on the C site", "Guests in V₂AlC, on the V site"], "method": "Plane-wave PAW DFT in our DFT code, in a neutral periodic cell of the ideal crystal, of fixed size, at 0 K, with no zero-point energy or spin–orbit coupling. The learned potential PET-OMat-S 1.0 proposed starting structures, and gives none of the values. r²SCAN relaxed them with quicker settings: a 2×2×2 k-mesh, a smearing of 0.2 eV, coarser grids, larger cores for a host's late metals, and plane waves that fade out around 390 eV. r²SCAN's energies are single points at those structures, on a 6×6×5 mesh (interpolated from a coarser one) with that cutoff at 390 eV and a search for lower electronic and magnetic states, and are extrapolated from a smearing of 0.1 eV to none. PBEsol, RPBE and optB86b-vdW gave single points on the coarse mesh, with spin only where r²SCAN has moments and with those structures stretched to each one's own lattice, and take r²SCAN's correction for the mesh.", "definitions": "A solution energy is that of putting one guest atom in the crystal, and is positive where that costs energy. The guest comes from diamond-cubic Ge. A removed host atom joins its own pure element (body-centred cubic V; face-centred cubic Al; diamond), so energies for different sites aren't for one equilibrium. A relaxation volume is by how much the defect would swell the crystal at a fixed shape (which the bulk modulus also assumes), from the cell's pressure. The strain energy is roughly what that swelling would take off the solution energy, and hasn't been taken off.", "known_errors": "These solution energies haven't been checked against measurements. In tests, a final mesh 1.6 times as dense moved 9 solution energies by 0.03 eV on average (0.9% of their size, and 0.06 eV at most). Cells of twice the size moved 15 solution energies by 0.05 eV on average (1.4% of their size, and 0.19 eV at most). VASP in our DFT code's place moved 9 solution energies by 0.01 eV on average (0.3% of their size, and 0.03 eV at most).", "host": {"name": "V₂AlC", "structure": "layered MAX phase", "space_group": "P6_3/mmc (194)", "r²SCAN lattice constants, Å": [2.886, 2.886, 13.119], "r²SCAN bulk modulus, GPa": 185, "supercell": "128 sites, at least 11.54 Å from their images", "formation energy, eV per atom": {"r²SCAN": -0.62, "PBEsol": -0.58, "RPBE": -0.56, "optB86b-vdW": -0.57}}, "sites": {"on the V site": {"solution energy, eV": {"against pure V": {"r²SCAN": 4.13, "PBEsol": 3.82, "RPBE": 3.9, "optB86b-vdW": 3.89}}, "agreement": "r²SCAN, PBEsol, RPBE and optB86b-vdW put it from 3.82 to 4.13 eV, a spread of 8% of r²SCAN's value.", "in r²SCAN": {"guest's nearest atoms' distances, Å": {"C": [2.17, 2.17, 2.17], "Al": [2.69, 2.69, 2.69]}, "guest's moment, μB": 0.0, "relaxation volume, Å³": 2.8, "those distances in the perfect crystal, Å": {"C": [2.01, 2.01, 2.01]}, "guest's distance from the site, Å": 0.17, "largest move of a host atom, Å": 0.1, "strain energy of the fixed cell, eV": 0.0, "atoms around the guest (x y z from it, Å)": "C -1.47 0.85 -1.36; C 0.00 -1.69 -1.36; C 1.47 0.85 -1.36; Al 1.49 -0.86 2.07; Al 0.00 1.72 2.07; Al -1.49 -0.86 2.07; V -1.42 -2.47 -0.19; V -2.85 0.01 -0.19; V -1.44 2.46 -0.18; V 1.42 -2.48 -0.18; V 1.44 2.46 -0.19; V 2.85 0.01 -0.19; V 1.44 -0.83 -2.45; V 0.00 1.66 -2.45; V -1.44 -0.83 -2.45"}}, "on the Al site": {"solution energy, eV": {"against pure Al": {"r²SCAN": 0.21, "PBEsol": -0.08, "RPBE": 0.15, "optB86b-vdW": 0.01}}, "agreement": "r²SCAN, PBEsol, RPBE and optB86b-vdW put it from -0.08 to 0.21 eV, a spread of 138% of r²SCAN's value, and differ on its sign.", "in r²SCAN": {"guest's nearest atoms' distances, Å": {"V": [2.7, 2.7, 2.7, 2.7, 2.7, 2.7], "Al": [2.92, 2.92, 2.92, 2.92, 2.92, 2.93]}, "guest's moment, μB": 0.0, "relaxation volume, Å³": -1.1, "those distances in the perfect crystal, Å": {"V": [2.72, 2.72, 2.72, 2.72, 2.72, 2.72], "Al": [2.89, 2.89, 2.89, 2.89, 2.89, 2.89]}, "guest's distance from the site, Å": 0.0, "largest move of a host atom, Å": 0.04, "strain energy of the fixed cell, eV": 0.0, "atoms around the guest (x y z from it, Å)": "V 0.00 -1.66 -2.13; V 1.43 0.83 2.13; V -1.44 0.83 -2.13; V 1.44 0.83 -2.13; V 0.00 -1.66 2.13; V -1.44 0.83 2.13; Al -1.47 -2.52 0.00; Al -2.92 -0.01 0.00; Al 1.47 -2.53 0.00; Al 2.92 -0.01 0.00; Al -1.45 2.54 0.00; Al 1.45 2.54 0.00"}}, "on the C site": {"solution energy, eV": {"against pure C": {"r²SCAN": 5.12, "PBEsol": 4.84, "RPBE": 4.84, "optB86b-vdW": 4.81}}, "agreement": "r²SCAN, PBEsol, RPBE and optB86b-vdW put it from 4.81 to 5.12 eV, a spread of 6% of r²SCAN's value.", "in r²SCAN": {"guest's nearest atoms' distances, Å": {"V": [2.24, 2.24, 2.24, 2.24, 2.24, 2.24]}, "guest's moment, μB": 0.0, "relaxation volume, Å³": 16.1, "those distances in the perfect crystal, Å": {"V": [2.01, 2.01, 2.01, 2.01, 2.01, 2.01]}, "guest's distance from the site, Å": 0.0, "largest move of a host atom, Å": 0.24, "strain energy of the fixed cell, eV": 0.1, "atoms around the guest (x y z from it, Å)": "V -1.62 -0.94 1.23; V 1.62 0.94 -1.23; V 1.63 -0.94 1.23; V 0.00 1.88 1.23; V 0.00 -1.88 -1.23; V -1.63 0.94 -1.23; C -2.92 0.00 0.00; C -1.46 -2.53 0.00; C 1.46 2.53 0.00; C 2.92 0.00 0.00; C 1.46 -2.53 0.00; C -1.46 2.53 0.00"}}, "added, as an interstitial": {"solution energy, eV": {"r²SCAN": 3.63, "PBEsol": 3.37, "RPBE": 3.45, "optB86b-vdW": 3.32}, "agreement": "r²SCAN, PBEsol, RPBE and optB86b-vdW put it from 3.32 to 3.63 eV, a spread of 9% of r²SCAN's value.", "in r²SCAN": {"form": "The guest lies off the sites, 1.66 Å from the nearest.", "guest's nearest atoms' distances, Å": {"Al": [2.25, 2.25, 2.25], "V": [2.67, 2.67, 2.67, 2.67, 2.67, 2.67]}, "guest's moment, μB": 0.0, "relaxation volume, Å³": 15.5, "atoms around the guest (x y z from it, Å)": "Al -1.95 1.14 0.00; Al 1.96 1.12 0.00; Al -0.01 -2.25 0.00; V -1.43 -0.83 -2.09; V 0.00 1.65 -2.09; V 1.43 -0.83 -2.09; V -1.43 -0.83 2.09; V 1.43 -0.83 2.10; V 0.00 1.65 2.10; C 0.00 0.00 -3.26; C 0.00 0.00 3.26; Al 2.96 -1.71 0.00; Al 0.00 3.42 0.00; Al -2.97 -1.71 0.00", "strain energy of the fixed cell, eV": 0.09}}}, "run_times": ["r²SCAN relaxation of the perfect supercell, in our DFT code (128 atoms): 65 s on 16 vCPUs (AMD EPYC).", "r²SCAN single points at the full cutoff, on the fine mesh with a search for lower electronic states, and on the coarse mesh, in our DFT code (128 atoms): 1,558 s on 16 vCPUs (AMD EPYC).", "single points in PBEsol, RPBE, optB86b-vdW, in our DFT code (128 atoms): 207 s on 8 vCPUs (AMD EPYC).", "relaxations of a reference crystal or molecule in each functional, in our DFT code, 10 runs (1 to 8 atoms): 4 to 51 s each on 8 vCPUs (AMD EPYC, Intel Xeon).", "a search for single sites' forms with the learned potential PET-OMat-S 1.0, which only proposes structures, 3 runs (128 atoms): 58 to 81 s each on 4 vCPUs (AMD EPYC).", "r²SCAN relaxations of one site, in our DFT code, 3 runs (128 atoms): 90 to 107 s each on 8 vCPUs (AMD EPYC 9755, Intel Xeon 6975P-C).", "r²SCAN single points at the full cutoff, on the fine mesh with a search for lower electronic states, and on the coarse mesh, in our DFT code, 6 runs (128 to 129 atoms): 42 to 58 s each on one H100.", "single points in PBEsol, RPBE, optB86b-vdW, in our DFT code, 4 runs (128 to 129 atoms): 10 to 19 s each on one H100.", "a search for forms and paths with the learned potential PET-OMat-S 1.0, which only proposes structures (129 atoms): 1,078 s on 8 vCPUs (Intel Xeon).", "a stretch of the search for the lowest path, which is many r²SCAN relaxations and elastic bands, in our DFT code (129 atoms): 182 s on one H100."]}